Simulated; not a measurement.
{"material": "Fd-3m Pd₁₃Te₃(100) on Fm-3m LiF(100)", "family": "metals on semiconductors and insulators", "design": {"substrate": "LiF", "film": "Pd13Te3", "fit": 1}, "method": "One abrupt interface between two stoichiometric slabs in vacuum, at 0 K, with the film strained to the substrate. Indices are on the axes of each space group's standard setting. Each crystal was relaxed beforehand in r²SCAN+rVV10 in VASP. The learned potential PET-MAD ranked its faces and endings, and with D3 chose the arrangement, and but for magnetic metals and some other magnets set the film's thinning and inner displacements and each slab's far face, which DFT holds as they are. r²SCAN+rVV10 in our DFT code (PAW, 480 eV, dipole correction) relaxed up to 6 Å on each side of the interface, and the same atoms of each slab alone, for up to three pairs of endings. The values are those of the pair with the highest work of separation less the cost of its two cuts, which is the potential's less what the bare slabs gain in DFT. Band edges are those of the unstrained bulk crystals in HSE06, plus any spin–orbit shift from r²SCAN in VASP, lined up by the atoms' potentials in each slab's middle, and followed to the interface along any field there.", "check_against_measurements": {"summary": "The barriers were compared with published measurements on 249 pairs, whatever face was measured and with a pair's two barriers related by its measured gap, and were 0.45 eV off for electrons and 0.53 for holes (root mean square), with the largest misses on wide gaps. Their differences between two substrates under one metal beat predicting none, though for electrons only narrowly without the gaps of over 5 eV, but those between two metals on one substrate didn't: they were 0.44 eV off against 0.38, though 70% of those measured at 0.2 eV or more had the right sign. The works were compared with those of 62 pairs, mostly from liquid drops on ceramics or glass and then raised by 28% (the median by which the solid metals' calculated surface energies exceed their liquids' measured surface tensions), and were 0.76 J/m² too high on average, most of all on nitrides, SiC and diamond, and their differences were worse than predicting none (1.04 against 0.54 J/m²). The dipole is unchecked. Where two metals' barriers were calculated to differ by 0.65 eV or more, the measured difference was typically a third of that, so a ranking of metals is the calculation's, and may not hold in real contacts. The 25 electron barriers that were calculated at 0.6 eV or less, with 1.5 eV or more for holes, were 0.5 eV too low on average. About a fifth of the library was added after this comparison: most of its magnets, ordered alloys and semimetals, every crystal of over 24 atoms, and those with Pr, Nd or a noble gas. Eleven electron barriers with those metals, seven of them Cr's, were then 0.77 eV off, or 0.43 without Cr on BN, which was 2.2 eV too low. Three more were stopped unfinished.", "properties": {"electron barrier": {"bar": "missed, with an error in a change of substrate of 0.63 eV, against a bar of 0.40 and 1.31 for predicting no change", "least_change_taken_as_resolved": "0.65 eV"}, "hole barrier": {"bar": "missed, with an error in a change of substrate of 0.80 eV, against a bar of 0.40 and 1.71 for predicting no change", "least_change_taken_as_resolved": "0.8 eV"}}, "failed": {"a barrier's change between two metals on one substrate": "an error of 0.44 eV, against a bar of 0.40 and 0.38 for predicting no change", "work of separation": "an error in a change of 1.04 J/m², against a bar of 0.45 and 0.54 for predicting no change"}}, "known_limit": "Against measurements of liquid metals on crystals with a gap, this method's works of separation did worse than predicting no change. They are those of ideal, clean faces, and can be many times the measured ones, above all on diamond, SiC and nitrides. Our DFT code often warns that a k-mesh, which is shifted off Γ, lacks the crystal's symmetry. For 107 bulk crystals with that warning, the HSE06 gaps were within 0.1 eV of VASP's. Its effect on the slabs is untested.", "warnings": ["Only those faces of Pd₁₃Te₃ that have small cells were tried, so it may have one of lower energy.", "Nothing tests how far the two crystals would react in time, or whether this interface could be grown. Other faces, endings or oxygen contents can give very different values."], "caution": "Some of these results are doubtful; see the notes after them.", "substrate": {"formula": "LiF", "space_group": "Fm-3m", "lattice_lengths_A": [3.966, 3.966, 3.966], "face": "(100)", "cells_in_the_ending": 1, "outer_planes_before_relaxing": "LiF, LiF at 2.0 Å", "on_the_relaxed_bare_face": "each element's outermost atom lies at a depth of 0.0 Å for F and 0.1 Å for Li", "hse06_gap_eV": 11.85, "r2scan_rvv10_gap_without_spin_orbit_coupling_eV": 10.43, "spin_orbit_coupling_included": false, "bare_ionisation_energy_eV": 9.3, "bare_electron_affinity_eV": -2.55}, "film": {"formula": "Pd13Te3", "space_group": "Fd-3m", "lattice_lengths_A": [12.745, 12.745, 12.745], "face": "(100)", "cells_in_the_ending": 1, "outer_planes_before_relaxing": "Pd₆Te, Pd at 0.3 Å, Pd₆Te₂ at 1.8 Å", "on_the_relaxed_bare_face": "each element's outermost atom lies at a depth of 0.0 Å for Te and 0.5 Å for Pd", "note": "The lattice lengths are the unstrained crystal's, and the bare levels the strained film's.", "bare_work_function_eV": 4.85}, "fit": "1 cell of Pd₁₃Te₃(100) on 10 of LiF(100), with [01-1] along [01-2], in 78.7 Å² and 244 atoms; the film is strained by −1.6% and −1.6% in the plane and +3.0% along its normal", "values": {"electron_barrier_eV": 6.41, "hole_barrier_eV": 5.44, "work_of_separation_J_per_m2": 0.38, "shortest_distance_across_A": 2.51, "interface_dipole_eV": 0.98}, "standard_errors": {}, "definitions": {"electron_barrier_eV": "The substrate's conduction edge less the Fermi level.", "hole_barrier_eV": "The Fermi level less the substrate's valence edge.", "work_of_separation_J_per_m2": "The energy to part the interface into two relaxed slabs, with the film still strained.", "shortest_distance_across_A": "The shortest distance between an atom of the substrate and one of the film.", "interface_dipole_eV": "How far joining raises the film's levels against the substrate's, from where a common vacuum level puts them."}, "search": ["the learned potential PET-MAD, with D3's dispersion, relaxed 32 placings of 3 pairs of endings, and has a work of separation of 0.68 J/m² for this one", "LiF ends, before relaxing and in one cell of its face, in LiF, LiF at 2.0 Å", "Pd₁₃Te₃ ends, before relaxing and in one cell of its face, in Pd₆Te, Pd at 0.3 Å, Pd₆Te₂ at 1.8 Å"], "other_endings": ["in the same DFT with Pd₁₃Te₃ ending in Pd₃Te, Pd₆Te at 1.6 Å, Pd at 1.8 Å (the cut goes through a plane of Pd₆Te₂, and leaves it partly filled, with Pd₃Te), which ranks 0.03 J/m² behind: electron barrier 6.37 eV, hole barrier 5.48 eV, dipole +0.89 eV and work of separation 0.34 J/m², with a bare work function of 4.71 eV for Pd₁₃Te₃ and Pd–F nearest across (its joined cell's furthest atom, of Te, moved 0.61 Å)", "in the same DFT with Pd₁₃Te₃ ending in Pd₃Te, Pd₆Te at 1.7 Å, Pd at 1.9 Å (the cut goes through a plane of Pd₆Te₂, and leaves it partly filled, with Pd₃Te), which ranks 0.04 J/m² behind: electron barrier 6.53 eV, hole barrier 5.32 eV, dipole +0.78 eV and work of separation 0.33 J/m², with a bare work function of 4.76 eV for Pd₁₃Te₃ and Pd–F nearest across (its joined cell's furthest atom, of Te, moved 1.02 Å; less sure, for a rearranged bare slab)"], "bonding": "shortest distance across 2.51 Å (Pd–F, the film's atom first); contacts within 1.17 times their covalent radii and 0.7 Å of both atoms' shortest: Pd–Li 10.2 per nm² at 2.84–3.11 Å, Te–Li 1.3 per nm² at 2.86 Å", "structure": {"cell_A": [[2.805, 8.414, 0.0], [-8.414, 2.805, 0.0], [0.0, 0.0, 43.2]], "symbols": "Li F Li F Li F Li F Li F Li F Li F Li F Li F Li F Li F Li F Li F Li F Li F Li F Li F Li F Li F Li F Li F Li F Li F Li F Li F Li F Li F Li F Li F Li F Li F Li F Li F Li F Li F Li F Li F Li F Li F Li F Li F Li F Li F Li F Li F Li F Li F Li F Li F Li F Li F Li F Li F Li F Li F Li F Li F Li F Li F Li F Li F Li F Li F Li F Li F Li F Li F Li F Li F Li F Li F Li F Li F Li F Li F Li F Li F Li F Li F Li F Li F Li F Li F Li F Li F Li F Li F Li F Li F Li F Pd Pd Pd Pd Te Te Pd Pd Pd Pd Pd Pd Pd Pd Te Pd Pd Pd Pd Pd Te Te Pd Pd Pd Pd Pd Pd Pd Pd Te Pd Pd Pd Pd Pd Te Te Pd Pd Pd Pd Pd Pd Pd Pd Te Pd Pd Pd Pd Pd Te Te Pd Pd Pd Pd Pd Pd Pd Pd Te Pd", "substrate_atoms": 180, "positions_from_the_learned_potential_A": [[-5.61, 2.8, 6.74], [-4.2, 4.21, 6.66], [-4.2, 4.21, 8.67], [-5.61, 2.8, 8.68], [-5.61, 2.8, 10.67], [-4.21, 4.21, 10.67], [-4.21, 4.21, 12.65], [-5.61, 2.8, 12.65], [-5.61, 2.8, 14.64], [-4.21, 4.21, 14.64], [-4.21, 4.21, 16.62], [-5.61, 2.8, 16.62], [-5.61, 2.8, 18.58], [-4.2, 4.21, 18.62], [-4.21, 4.21, 20.55], [-5.6, 2.81, 20.63], [-5.6, 2.79, 22.55], [-4.2, 4.21, 22.71], [-5.61, 5.61, 6.74], [-4.2, 7.01, 6.66], [-4.2, 7.01, 8.67], [-5.61, 5.61, 8.68], [-5.61, 5.61, 10.67], [-4.21, 7.01, 10.67], [-4.21, 7.01, 12.65], [-5.61, 5.61, 12.65], [-5.61, 5.61, 14.64], [-4.21, 7.01, 14.64], [-4.21, 7.01, 16.62], [-5.61, 5.61, 16.62], [-5.61, 5.61, 18.58], [-4.21, 7.01, 18.63], [-4.22, 7.01, 20.58], [-5.6, 5.6, 20.63], [-5.63, 5.59, 22.55], [-4.21, 7.02, 22.67], [-5.61, 8.41, 6.74], [-4.2, 9.82, 6.66], [-4.2, 9.82, 8.67], [-5.61, 8.41, 8.68], [-5.61, 8.41, 10.67], [-4.21, 9.82, 10.67], [-4.21, 9.82, 12.65], [-5.61, 8.41, 12.65], [-5.61, 8.41, 14.64], [-4.21, 9.82, 14.64], [-4.21, 9.82, 16.62], [-5.61, 8.41, 16.62], [-5.61, 8.42, 18.58], [-4.21, 9.82, 18.63], [-4.21, 9.83, 20.58], [-5.6, 8.43, 20.63], [-5.58, 8.43, 22.55], [-4.21, 9.83, 22.65], [-2.8, 2.8, 6.74], [-1.4, 4.21, 6.66], [-1.4, 4.21, 8.67], [-2.8, 2.8, 8.68], [-2.8, 2.8, 10.67], [-1.4, 4.21, 10.67], [-1.4, 4.21, 12.65], [-2.8, 2.8, 12.65], [-2.8, 2.8, 14.64], [-1.4, 4.21, 14.64], [-1.4, 4.21, 16.62], [-2.8, 2.8, 16.62], [-2.8, 2.81, 18.58], [-1.4, 4.21, 18.63], [-1.41, 4.22, 20.58], [-2.81, 2.81, 20.63], [-2.79, 2.82, 22.55], [-1.4, 4.23, 22.61], [-2.8, 5.61, 6.74], [-1.4, 7.01, 6.66], [-1.4, 7.01, 8.67], [-2.8, 5.61, 8.68], [-2.8, 5.61, 10.67], [-1.4, 7.01, 10.67], [-1.4, 7.01, 12.65], [-2.8, 5.61, 12.65], [-2.8, 5.61, 14.64], [-1.4, 7.01, 14.64], [-1.4, 7.01, 16.62], [-2.8, 5.61, 16.62], [-2.81, 5.61, 18.58], [-1.4, 7.01, 18.63], [-1.4, 7.01, 20.58], [-2.81, 5.61, 20.63], [-2.81, 5.63, 22.55], [-1.41, 7.01, 22.65], [-2.8, 8.41, 6.74], [-4.2, 1.4, 6.66], [-4.2, 1.4, 8.67], [-2.8, 8.41, 8.68], [-2.8, 8.41, 10.67], [-1.4, 9.82, 10.67], [-1.4, 9.82, 12.65], [-2.8, 8.41, 12.65], [-2.8, 8.41, 14.64], [-1.4, 9.82, 14.64], [-1.4, 9.82, 16.62], [-2.8, 8.41, 16.62], [-2.81, 8.42, 18.59], [-4.21, 1.4, 18.63], [-4.2, 1.41, 20.58], [-2.81, 8.42, 20.62], [-2.81, 8.42, 22.5], [-1.41, 9.81, 22.67], [-5.61, 11.22, 6.74], [-7.01, 4.21, 6.66], [-7.01, 4.21, 8.67], [-8.41, 2.8, 8.68], [0.0, 0.0, 10.67], [-7.01, 4.21, 10.67], [-7.01, 4.21, 12.65], [0.0, 0.0, 12.65], [0.0, 0.0, 14.64], [-7.01, 4.21, 14.64], [-7.01, 4.21, 16.62], [0.0, 0.0, 16.62], [-0.0, 0.0, 18.58], [-7.01, 4.21, 18.63], [-7.01, 4.2, 20.58], [2.8, 8.41, 20.62], [-0.01, 0.03, 22.53], [-7.01, 4.19, 22.61], [0.0, 2.8, 6.74], [-7.01, 7.01, 6.66], [-7.01, 7.01, 8.67], [0.0, 2.8, 8.68], [0.0, 2.8, 10.67], [1.4, 4.21, 10.67], [1.4, 4.21, 12.65], [0.0, 2.8, 12.65], [0.0, 2.8, 14.64], [-7.01, 7.01, 14.64], [1.4, 4.21, 16.62], [0.0, 2.8, 16.62], [-0.0, 2.81, 18.59], [-7.01, 7.01, 18.63], [-7.0, 7.02, 20.58], [-0.0, 2.81, 20.61], [-0.0, 2.81, 22.47], [-6.98, 7.03, 22.61], [0.0, 5.61, 6.74], [1.41, 7.01, 6.66], [1.41, 7.01, 8.67], [0.0, 5.61, 8.68], [0.0, 5.61, 10.67], [1.4, 7.01, 10.67], [1.4, 7.01, 12.65], [0.0, 5.61, 12.65], [0.0, 5.61, 14.64], [1.4, 7.01, 14.64], [1.4, 7.01, 16.62], [0.0, 5.61, 16.62], [-0.0, 5.61, 18.58], [1.4, 7.01, 18.62], [1.4, 7.02, 20.56], [0.01, 5.62, 20.62], [0.02, 5.59, 22.53], [1.4, 7.02, 22.66], [0.0, 8.41, 6.74], [-1.4, 1.4, 6.66], [-1.4, 1.4, 8.67], [0.0, 8.41, 8.68], [0.0, 8.41, 10.67], [-1.4, 1.4, 10.67], [-1.4, 1.4, 12.65], [0.0, 8.41, 12.65], [0.0, 8.41, 14.64], [-1.4, 1.4, 14.64], [-1.4, 1.4, 16.62], [0.0, 8.41, 16.62], [-0.01, 8.42, 18.58], [-1.41, 1.4, 18.63], [-1.42, 1.4, 20.58], [-0.01, 8.41, 20.63], [-0.04, 8.4, 22.57], [-1.43, 1.4, 22.63], [0.66, 4.55, 36.54], [-0.5, 1.05, 36.54], [-1.94, 3.47, 36.34], [-6.32, 4.93, 36.33], [-4.73, 9.09, 36.52], [-0.72, 7.74, 36.52], [-4.82, 2.13, 36.38], [-3.43, 6.26, 36.39], [-2.73, 8.41, 34.92], [1.48, 7.01, 35.0], [-5.58, 7.18, 34.88], [-2.67, 1.23, 34.88], [-7.08, 2.7, 34.87], [-1.17, 5.7, 34.87], [-4.13, 4.2, 35.12], [0.08, 2.8, 34.59], [-5.96, 4.82, 33.41], [-2.29, 3.59, 33.41], [-3.43, 6.29, 33.24], [-4.82, 2.11, 33.24], [-0.64, 0.65, 33.25], [0.8, 4.94, 33.25], [-0.77, 7.76, 33.11], [-4.68, 9.06, 33.11], [1.48, 7.0, 31.74], [0.08, 2.8, 31.63], [-1.25, 5.46, 31.63], [-7.0, 2.94, 31.63], [-2.58, 1.47, 31.63], [-5.68, 6.93, 31.63], [-2.72, 8.41, 31.63], [-4.13, 4.2, 31.48], [-4.88, 1.92, 30.12], [-3.37, 6.48, 30.12], [-4.82, 9.1, 30.0], [-0.63, 7.71, 30.0], [-2.03, 3.51, 29.99], [-6.23, 4.89, 30.0], [0.83, 5.06, 29.88], [-0.67, 0.54, 29.88], [0.08, 2.8, 28.53], [-4.13, 4.2, 28.33], [-2.83, 1.54, 28.37], [-5.44, 6.86, 28.38], [-1.5, 5.56, 28.37], [-6.76, 2.84, 28.37], [1.5, 7.0, 28.39], [-2.72, 8.41, 28.22], [-0.43, 7.65, 26.88], [-5.0, 9.16, 26.86], [-0.62, 0.69, 26.77], [0.78, 4.91, 26.76], [-3.46, 6.32, 26.65], [-4.82, 2.11, 26.63], [-6.35, 4.93, 26.68], [-1.91, 3.47, 26.68], [-4.12, 4.21, 25.23], [-2.68, 8.4, 25.29], [-6.9, 2.67, 25.21], [-1.37, 5.74, 25.23], [-5.45, 7.08, 25.19], [-2.8, 1.32, 25.21], [0.08, 2.81, 25.31], [1.48, 7.02, 25.04]], "relaxed_positions_A": [[-5.61, 2.8, 6.74], [-4.2, 4.21, 6.66], [-4.2, 4.21, 8.67], [-5.61, 2.8, 8.68], [-5.61, 2.8, 10.67], [-4.21, 4.21, 10.67], [-4.21, 4.21, 12.65], [-5.61, 2.8, 12.65], [-5.61, 2.8, 14.64], [-4.21, 4.21, 14.64], [-4.21, 4.21, 16.62], [-5.61, 2.8, 16.62], [-5.61, 2.8, 18.61], [-4.21, 4.21, 18.61], [-4.21, 4.21, 20.6], [-5.6, 2.81, 20.6], [-5.6, 2.79, 22.58], [-4.2, 4.21, 22.65], [-5.61, 5.61, 6.74], [-4.2, 7.01, 6.66], [-4.2, 7.01, 8.67], [-5.61, 5.61, 8.68], [-5.61, 5.61, 10.67], [-4.21, 7.01, 10.67], [-4.21, 7.01, 12.65], [-5.61, 5.61, 12.65], [-5.61, 5.61, 14.64], [-4.21, 7.01, 14.64], [-4.21, 7.01, 16.62], [-5.61, 5.61, 16.62], [-5.61, 5.61, 18.61], [-4.21, 7.01, 18.61], [-4.21, 7.01, 20.6], [-5.6, 5.6, 20.6], [-5.62, 5.6, 22.58], [-4.21, 7.01, 22.6], [-5.61, 8.41, 6.74], [-4.2, 9.82, 6.66], [-4.2, 9.82, 8.67], [-5.61, 8.41, 8.68], [-5.61, 8.41, 10.67], [-4.21, 9.82, 10.67], [-4.21, 9.82, 12.65], [-5.61, 8.41, 12.65], [-5.61, 8.41, 14.64], [-4.21, 9.82, 14.64], [-4.21, 9.82, 16.62], [-5.61, 8.41, 16.62], [-5.61, 8.42, 18.61], [-4.21, 9.82, 18.61], [-4.21, 9.82, 20.6], [-5.61, 8.42, 20.59], [-5.58, 8.42, 22.58], [-4.21, 9.83, 22.59], [-2.8, 2.8, 6.74], [-1.4, 4.21, 6.66], [-1.4, 4.21, 8.67], [-2.8, 2.8, 8.68], [-2.8, 2.8, 10.67], [-1.4, 4.21, 10.67], [-1.4, 4.21, 12.65], [-2.8, 2.8, 12.65], [-2.8, 2.8, 14.64], [-1.4, 4.21, 14.64], [-1.4, 4.21, 16.62], [-2.8, 2.8, 16.62], [-2.81, 2.8, 18.61], [-1.4, 4.21, 18.61], [-1.41, 4.22, 20.6], [-2.81, 2.81, 20.6], [-2.79, 2.81, 22.58], [-1.4, 4.21, 22.58], [-2.8, 5.61, 6.74], [-1.4, 7.01, 6.66], [-1.4, 7.01, 8.67], [-2.8, 5.61, 8.68], [-2.8, 5.61, 10.67], [-1.4, 7.01, 10.67], [-1.4, 7.01, 12.65], [-2.8, 5.61, 12.65], [-2.8, 5.61, 14.64], [-1.4, 7.01, 14.64], [-1.4, 7.01, 16.62], [-2.8, 5.61, 16.62], [-2.81, 5.61, 18.61], [-1.4, 7.01, 18.61], [-1.4, 7.01, 20.6], [-2.81, 5.61, 20.6], [-2.8, 5.62, 22.58], [-1.4, 7.0, 22.59], [-2.8, 8.41, 6.74], [-4.2, 1.4, 6.66], [-4.2, 1.4, 8.67], [-2.8, 8.41, 8.68], [-2.8, 8.41, 10.67], [-1.4, 9.82, 10.67], [-1.4, 9.82, 12.65], [-2.8, 8.41, 12.65], [-2.8, 8.41, 14.64], [-1.4, 9.82, 14.64], [-1.4, 9.82, 16.62], [-2.8, 8.41, 16.62], [-2.81, 8.41, 18.61], [-4.21, 1.4, 18.61], [-4.2, 1.4, 20.6], [-2.81, 8.41, 20.59], [-2.81, 8.42, 22.54], [-1.4, 9.82, 22.59], [-5.61, 11.22, 6.74], [-7.01, 4.21, 6.66], [-7.01, 4.21, 8.67], [-8.41, 2.8, 8.68], [0.0, 0.0, 10.67], [-7.01, 4.21, 10.67], [-7.01, 4.21, 12.65], [0.0, 0.0, 12.65], [0.0, 0.0, 14.64], [-7.01, 4.21, 14.64], [-7.01, 4.21, 16.62], [0.0, 0.0, 16.62], [-0.0, 0.0, 18.61], [-7.01, 4.21, 18.61], [-7.01, 4.2, 20.6], [2.8, 8.41, 20.59], [-0.01, 0.02, 22.57], [-7.01, 4.2, 22.57], [0.0, 2.8, 6.74], [-7.01, 7.01, 6.66], [-7.01, 7.01, 8.67], [0.0, 2.8, 8.68], [0.0, 2.8, 10.67], [1.4, 4.21, 10.67], [1.4, 4.21, 12.65], [0.0, 2.8, 12.65], [0.0, 2.8, 14.64], [-7.01, 7.01, 14.64], [1.4, 4.21, 16.62], [0.0, 2.8, 16.62], [-0.0, 2.8, 18.61], [-7.01, 7.01, 18.61], [-7.0, 7.02, 20.6], [-0.0, 2.8, 20.58], [-0.0, 2.81, 22.49], [-6.99, 7.02, 22.58], [0.0, 5.61, 6.74], [1.41, 7.01, 6.66], [1.41, 7.01, 8.67], [0.0, 5.61, 8.68], [0.0, 5.61, 10.67], [1.4, 7.01, 10.67], [1.4, 7.01, 12.65], [0.0, 5.61, 12.65], [0.0, 5.61, 14.64], [1.4, 7.01, 14.64], [1.4, 7.01, 16.62], [0.0, 5.61, 16.62], [-0.0, 5.61, 18.61], [1.4, 7.01, 18.61], [1.4, 7.01, 20.59], [0.01, 5.61, 20.59], [0.01, 5.59, 22.56], [1.4, 7.01, 22.63], [0.0, 8.41, 6.74], [-1.4, 1.4, 6.66], [-1.4, 1.4, 8.67], [0.0, 8.41, 8.68], [0.0, 8.41, 10.67], [-1.4, 1.4, 10.67], [-1.4, 1.4, 12.65], [0.0, 8.41, 12.65], [0.0, 8.41, 14.64], [-1.4, 1.4, 14.64], [-1.4, 1.4, 16.62], [0.0, 8.41, 16.62], [-0.0, 8.41, 18.61], [-1.41, 1.4, 18.61], [-1.42, 1.4, 20.6], [-0.0, 8.41, 20.6], [-0.03, 8.41, 22.59], [-1.42, 1.4, 22.59], [0.66, 4.55, 36.65], [-0.5, 1.05, 36.65], [-1.94, 3.47, 36.44], [-6.32, 4.93, 36.44], [-4.73, 9.09, 36.63], [-0.72, 7.74, 36.63], [-4.82, 2.13, 36.49], [-3.43, 6.27, 36.49], [-2.73, 8.41, 35.02], [1.48, 7.01, 35.11], [-5.59, 7.18, 34.99], [-2.67, 1.23, 34.98], [-7.08, 2.7, 34.98], [-1.17, 5.7, 34.98], [-4.13, 4.2, 35.23], [0.08, 2.8, 34.7], [-5.97, 4.82, 33.51], [-2.29, 3.59, 33.52], [-3.43, 6.29, 33.35], [-4.83, 2.11, 33.35], [-0.64, 0.65, 33.36], [0.8, 4.94, 33.36], [-0.77, 7.76, 33.22], [-4.68, 9.06, 33.22], [1.48, 7.0, 31.84], [0.08, 2.8, 31.74], [-1.25, 5.46, 31.74], [-7.01, 2.95, 31.74], [-2.58, 1.47, 31.74], [-5.68, 6.93, 31.74], [-2.73, 8.41, 31.74], [-4.13, 4.2, 31.59], [-4.89, 1.92, 30.23], [-3.37, 6.48, 30.23], [-4.83, 9.11, 30.09], [-0.62, 7.71, 30.09], [-2.04, 3.51, 30.1], [-6.22, 4.89, 30.1], [0.82, 5.06, 29.99], [-0.67, 0.54, 29.99], [0.08, 2.8, 28.62], [-4.13, 4.2, 28.44], [-2.81, 1.54, 28.47], [-5.46, 6.86, 28.47], [-1.48, 5.55, 28.46], [-6.78, 2.85, 28.46], [1.49, 7.0, 28.51], [-2.72, 8.41, 28.34], [-0.43, 7.65, 26.99], [-5.02, 9.16, 26.98], [-0.62, 0.69, 26.85], [0.78, 4.9, 26.84], [-3.46, 6.32, 26.74], [-4.81, 2.1, 26.73], [-6.37, 4.94, 26.76], [-1.89, 3.46, 26.77], [-4.12, 4.21, 25.33], [-2.7, 8.4, 25.38], [-6.89, 2.65, 25.33], [-1.38, 5.75, 25.34], [-5.44, 7.08, 25.3], [-2.82, 1.31, 25.31], [0.07, 2.8, 25.35], [1.49, 7.01, 25.14]], "largest_force_eV_per_A": 0.043}, "notes_on_the_results": {"warnings": ["Alone, the slab of Pd₁₃Te₃ has rearranged, moving an atom of Te by 1.4 Å. Its bare levels are that slab's, and the work is measured against it."]}, "run_times": ["structure search with the learned potential PET-MAD and D3 (244 atoms): 456 s on 16 vCPUs (AMD EPYC).", "r²SCAN+rVV10 potentials and edges of a bulk crystal in our DFT code (2 atoms): 4 s on 16 vCPUs (AMD EPYC).", "HSE06 band edges of a bulk crystal in our DFT code (2 atoms): 4 s on 16 vCPUs (AMD EPYC).", "r²SCAN+rVV10 relaxation of a slab in our DFT code, 7 runs (64 to 244 atoms): 89 to 1,654 s each on 16 vCPUs (AMD EPYC, Intel Xeon).", "r²SCAN+rVV10 single point of a slab in our DFT code, 7 runs (64 to 244 atoms): 82 to 959 s each on 16 vCPUs (AMD EPYC)."]}